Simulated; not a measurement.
{"formula": "NbNi2TeSe", "space_group": "Pnma", "property": "orbital make-up of the electronic states", "method": {"name": "r²SCAN+rVV10, with Löwdin's projections of the states", "program": "our DFT code", "known_error": "In our tests on 61 crystals, our DFT code and VASP agreed within 0.05 eV on a centre and 1 point on a share nine times in ten, but another choice of orbitals often changes a share by 10 to 60% of itself, and typically moves a centre by 0.1 eV, or by 0.3 for an early metal's d and 0.7 for a metal's p."}, "notes": ["Our DFT code projects the states on free atoms' orbitals, made orthogonal by Löwdin's method, and our own script averages over energy, so counts and shares are approximate.", "A shell's centre is the mean energy of the middle 80% of its filled states, over all its element's atoms, and its marks are the means around their 10% and 90% points. Its count includes its share of the bonds, so a formally empty shell has one too.", "Energies are from the Fermi level, and states are counted down to −12 eV, or −17 for Nb 4d, Te 5s, Te 5p and Se 4p. A shell may have gaps between its marks, so its centre is a mean and needn't be a level. Weight in a distant band can pull a mark far out, and the centre too.", "Densities of states are of both spins, and are converged to about 5%, except beside narrow peaks and in dips. Those at the Fermi level are averaged over about 0.1 eV, so beside a steep edge they take in its tail.", "The rest of the states lies in shells that aren't named, such as most elements' outer s, or in no orbital, as between the atoms. Most metals' empty p shells aren't projected on, so their neighbours' counts and shares take in part of that weight.", "These states are calculated without spin–orbit coupling, which would split Se 4p and Te 5p."], "structure": {"cell": {"a": 6.388, "b": 3.555, "c": 16.305}, "sites": [["Ni", "4c", 0.1027, 0.25, 0.1801], ["Ni", "4c", 0.2154, 0.25, 0.3208], ["Nb", "4c", 0.0913, 0.25, 0.7203], ["Te", "4c", 0.0909, 0.25, 0.9004], ["Se", "4c", 0.409, 0.25, 0.0999]], "relaxed_in": "r²SCAN+rVV10", "starting_structure": "a guess, made by putting other elements into another crystal's structure, and relaxing or resizing it with learned potentials"}, "values": {"filled_shells": {"Ni 3d": {"electrons_per_atom": 8.8, "centre_eV": -2.29, "lower_mark_eV": -4.0, "upper_mark_eV": -0.9}, "Nb 4d": {"electrons_per_atom": 4.3, "centre_eV": -3.01, "lower_mark_eV": -6.2, "upper_mark_eV": -0.7}, "Te 5s": {"electrons_per_atom": 1.8, "centre_eV": -11.91, "lower_mark_eV": -12.9, "upper_mark_eV": -6.1}, "Te 5p": {"electrons_per_atom": 4.2, "centre_eV": -3.88, "lower_mark_eV": -6.3, "upper_mark_eV": -1.0}, "Se 4p": {"electrons_per_atom": 4.4, "centre_eV": -3.81, "lower_mark_eV": -5.9, "upper_mark_eV": -1.3}}, "states_at_the_fermi_level_per_eV_per_atom": 0.59, "mean_states_per_eV_per_atom_in_ranges_from_the_fermi_level": {"−1.5 to 0 eV": 0.92, "−0.3 to 0 eV": 0.65, "0 to 0.3 eV": 0.49, "0 to 1.5 eV": 0.53}, "shares_at_the_fermi_level_percent": {"Ni 3d": 47, "Nb 4d": 27, "Te 5p": 11, "Se 4p": 8, "the rest": 6}, "states_at_the_fermi_level_per_eV_per_atom_of_its_element": {"Ni 3d": 0.7, "Nb 4d": 0.79, "Te 5s": 0.01, "Te 5p": 0.33, "Se 4p": 0.24}}, "ground_state": {"method": "r²SCAN+rVV10", "program": "our DFT code", "energy_above_hull_meV_per_atom": 8, "magnetic_order": "none"}, "notes_on_the_results": {"notes": ["Within 1.5 eV of the Fermi level the density of states, per eV and atom and averaged over about 0.1 eV, is highest (1.65) at the lower end of that range. Within 1.5 eV of the Fermi level it is lowest (0.27) at +0.40 eV."]}, "run_times": {"this_property": ["Our DFT code, r²SCAN+rVV10 single point with density of states (20 atoms, 180 k-points, 836-point k-mesh for the density of states): 2.1 min on 16 vCPUs (Intel Xeon)."]}}